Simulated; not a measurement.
{"material": "Cmcm ZrSi₂(021) on Ia-3 La₂O₃(110)", "family": "metals on semiconductors and insulators", "design": {"substrate": "La2O3 Ia-3", "film": "ZrSi2", "fit": 1}, "method": "One abrupt interface between two stoichiometric slabs in vacuum, at 0 K, with the film strained to the substrate. Indices are on the axes of each space group's standard setting. Each crystal was relaxed beforehand in r²SCAN+rVV10 in VASP. The learned potential PET-MAD ranked its faces and endings, and with D3 chose the arrangement, and but for magnetic metals and some other magnets set the film's thinning and inner displacements and each slab's far face, which DFT holds as they are. r²SCAN+rVV10 in our DFT code (PAW, 480 eV, dipole correction) relaxed up to 6 Å on each side of the interface, and the same atoms of each slab alone, for up to three pairs of endings. The values are those of the pair with the highest work of separation less the cost of its two cuts, which is the potential's less what the bare slabs gain in DFT. Band edges are those of the unstrained bulk crystals in HSE06, plus any spin–orbit shift from r²SCAN in VASP, lined up by the atoms' potentials in each slab's middle, and followed to the interface along any field there.", "check_against_measurements": {"summary": "The barriers were compared with published measurements on 249 pairs, whatever face was measured and with a pair's two barriers related by its measured gap, and were 0.45 eV off for electrons and 0.53 for holes (root mean square), with the largest misses on wide gaps. Their differences between two substrates under one metal beat predicting none, though for electrons only narrowly without the gaps of over 5 eV, but those between two metals on one substrate didn't: they were 0.44 eV off against 0.38, though 70% of those measured at 0.2 eV or more had the right sign. The works were compared with those of 62 pairs, mostly from liquid drops on ceramics or glass and then raised by 28% (the median by which the solid metals' calculated surface energies exceed their liquids' measured surface tensions), and were 0.76 J/m² too high on average, most of all on nitrides, SiC and diamond, and their differences were worse than predicting none (1.04 against 0.54 J/m²). The dipole is unchecked. Where two metals' barriers were calculated to differ by 0.65 eV or more, the measured difference was typically a third of that, so a ranking of metals is the calculation's, and may not hold in real contacts. The 25 electron barriers that were calculated at 0.6 eV or less, with 1.5 eV or more for holes, were 0.5 eV too low on average. About a fifth of the library was added after this comparison: most of its magnets, ordered alloys and semimetals, every crystal of over 24 atoms, and those with Pr, Nd or a noble gas. Eleven electron barriers with those metals, seven of them Cr's, were then 0.77 eV off, or 0.43 without Cr on BN, which was 2.2 eV too low. Three more were stopped unfinished.", "properties": {"electron barrier": {"bar": "missed, with an error in a change of substrate of 0.63 eV, against a bar of 0.40 and 1.31 for predicting no change", "least_change_taken_as_resolved": "0.65 eV"}, "hole barrier": {"bar": "missed, with an error in a change of substrate of 0.80 eV, against a bar of 0.40 and 1.71 for predicting no change", "least_change_taken_as_resolved": "0.8 eV"}}, "failed": {"a barrier's change between two metals on one substrate": "an error of 0.44 eV, against a bar of 0.40 and 0.38 for predicting no change", "work of separation": "an error in a change of 1.04 J/m², against a bar of 0.45 and 0.54 for predicting no change"}}, "known_limit": "Against measurements of liquid metals on crystals with a gap, this method's works of separation did worse than predicting no change. They are those of ideal, clean faces, and can be many times the measured ones, above all on diamond, SiC and nitrides.", "warnings": ["Only those faces of La₂O₃ that have small cells were tried, so it may have one of lower energy.", "Nothing tests how far the two crystals would react in time, or whether this interface could be grown. Other faces, endings or oxygen contents can give very different values."], "substrate": {"formula": "La2O3", "space_group": "Ia-3", "lattice_lengths_A": [11.335, 11.335, 11.335], "face": "(110)", "cells_in_the_ending": 1, "outer_planes_before_relaxing": "LaO₃, La₃O₃ at 0.4 Å, La₃O₄ at 2.2 Å, LaO₂ at 2.5 Å", "on_the_relaxed_bare_face": "each element's outermost atom lies at a depth of 0.0 Å for O and 0.1 Å for La", "hse06_gap_eV": 4.91, "r2scan_rvv10_gap_without_spin_orbit_coupling_eV": 3.78, "spin_orbit_coupling_included": true, "bare_ionisation_energy_eV": 5.17, "bare_electron_affinity_eV": 0.26}, "film": {"formula": "ZrSi2", "space_group": "Cmcm", "lattice_lengths_A": [3.682, 14.811, 3.664], "face": "(021)", "cells_in_the_ending": 1, "outer_planes_before_relaxing": "Si, Si at 0.3 Å, Zr₂ at 1.2 Å, Si at 2.0 Å", "on_the_relaxed_bare_face": "each element's outermost atom lies at a depth of 0.0 Å for Si and 1.1 Å for Zr", "note": "The lattice lengths are the unstrained crystal's, and the bare levels the strained film's.", "bare_work_function_eV": 4.89}, "fit": "3 cells of ZrSi₂(021) on 1 of La₂O₃(110), with [3-12] along [1-1-1], in 90.8 Å² and 172 atoms; the film is strained by +2.6% and −3.0% in the plane and −0.2% along its normal", "values": {"electron_barrier_eV": 1.54, "hole_barrier_eV": 3.37, "work_of_separation_J_per_m2": 1.19, "shortest_distance_across_A": 1.71, "interface_dipole_eV": 3.09}, "standard_errors": {}, "definitions": {"electron_barrier_eV": "The substrate's conduction edge less the Fermi level.", "hole_barrier_eV": "The Fermi level less the substrate's valence edge.", "work_of_separation_J_per_m2": "The energy to part the interface into two relaxed slabs, with the film still strained.", "shortest_distance_across_A": "The shortest distance between an atom of the substrate and one of the film.", "interface_dipole_eV": "How far joining raises the film's levels against the substrate's, from where a common vacuum level puts them."}, "search": ["the learned potential PET-MAD, with D3's dispersion, relaxed 32 placings of 2 pairs of endings, and has a work of separation of 1.26 J/m² for this one", "La₂O₃ ends, before relaxing and in one cell of its face, in LaO₃, La₃O₃ at 0.4 Å, La₃O₄ at 2.2 Å, LaO₂ at 2.5 Å", "ZrSi₂ ends, before relaxing and in one cell of its face, in Si, Si at 0.3 Å, Zr₂ at 1.2 Å, Si at 2.0 Å"], "other_endings": ["in the same DFT with La₂O₃ ending in La₃O₄, LaO₂ at 0.4 Å, LaO₃ at 2.0 Å, La₃O₃ at 2.4 Å, which ranks 0.04 J/m² behind: electron barrier 1.06 eV, hole barrier 3.85 eV, dipole +3.69 eV and work of separation 1.15 J/m², with a bare ionisation energy of 5.04 eV for La₂O₃ and Si–O nearest across (its joined cell's furthest atom, of O, moved 0.89 Å)"], "bonding": "shortest distance across 1.71 Å (Si–O, the film's atom first); contacts within 1.17 times their covalent radii and 0.7 Å of both atoms' shortest: Si–O 3.3 per nm² at 1.71–1.77 Å, Si–La 6.6 per nm² at 3.14–3.69 Å, Zr–La 3.3 per nm² at 3.32–3.78 Å", "structure": {"cell_A": [[9.816, 0.0, 0.0], [-3.272, 9.255, 0.0], [0.0, 0.0, 46.08]], "symbols": "La O O O La La O O O La O La O O La La O O La O La O O O La La O O O La O La O O La La O O La O La O O O La La O O O La O La O O La La O O La O La O O O La La O O O La O La O O La La O O La O La O O O La La O O O La O La O O La La O O La O Si Si Zr Zr Si Si Si Si Zr Zr Si Si Si Si Zr Zr Si Si Si Si Zr Zr Si Si Si Si Zr Zr Si Si Si Si Zr Zr Si Si Si Si Zr Zr Si Si Si Si Zr Zr Si Si Si Si Zr Zr Si Si Si Si Zr Zr Si Si Si Si Zr Zr Si Si Si Si Zr Zr Si Si", "substrate_atoms": 100, "positions_from_the_learned_potential_A": [[1.87, 5.61, 6.84], [5.87, 8.56, 6.94], [5.57, 0.93, 6.9], [4.21, 5.54, 7.03], [4.71, 3.2, 7.08], [-1.84, 7.83, 7.05], [6.94, 3.51, 7.34], [2.18, 3.46, 7.25], [-0.43, 5.98, 7.14], [7.86, 1.27, 7.25], [-0.83, 9.18, 8.56], [4.75, 7.07, 8.64], [2.24, 6.88, 8.73], [-0.58, 2.4, 8.87], [-1.57, 4.6, 8.87], [1.6, 9.25, 8.92], [7.16, 6.83, 8.97], [4.27, 2.35, 9.2], [1.77, 2.19, 9.18], [7.27, 0.12, 9.21], [-1.45, 7.96, 10.76], [7.11, 3.47, 10.79], [4.34, 5.98, 10.78], [-0.54, 5.66, 10.9], [1.82, 6.04, 10.96], [8.34, 1.43, 10.95], [2.22, 3.69, 11.03], [0.87, 8.36, 11.09], [0.89, 0.88, 11.11], [4.74, 3.62, 11.16], [4.17, 9.25, 12.64], [7.99, 4.76, 12.71], [-2.49, 7.17, 12.73], [4.06, 2.02, 12.85], [4.91, 6.94, 12.94], [1.64, 2.31, 12.94], [-0.78, 2.61, 13.03], [2.49, 6.72, 13.15], [1.82, 9.12, 13.16], [5.65, 4.64, 13.24], [8.37, 1.02, 14.71], [2.38, 3.73, 14.78], [-0.9, 5.52, 14.8], [1.04, 0.95, 14.87], [-1.82, 7.83, 14.94], [4.72, 3.21, 14.94], [0.55, 8.24, 15.01], [5.5, 7.94, 15.08], [5.99, 1.17, 15.1], [1.45, 5.92, 15.17], [5.76, 4.56, 16.64], [1.45, 2.45, 16.71], [8.77, 2.27, 16.73], [2.72, 7.07, 16.85], [4.91, 0.0, 16.94], [-1.64, 4.63, 16.94], [3.82, 2.18, 17.03], [-2.23, 6.98, 17.15], [5.09, 6.81, 17.17], [0.78, 4.7, 17.24], [5.09, 3.34, 18.72], [0.55, 8.09, 18.79], [1.04, 1.32, 18.8], [5.99, 1.01, 18.88], [8.37, 1.42, 18.95], [1.82, 6.05, 18.95], [5.5, 8.3, 19.01], [7.44, 3.73, 19.09], [4.17, 5.53, 19.1], [-1.82, 8.23, 19.18], [0.88, 4.62, 20.64], [4.71, 0.14, 20.75], [4.04, 2.52, 20.72], [7.33, 6.66, 20.92], [1.63, 2.29, 20.96], [4.92, 6.96, 20.94], [2.52, 7.27, 20.96], [9.01, 2.07, 21.13], [-1.44, 4.52, 21.12], [-0.94, 9.22, 21.21], [1.83, 5.73, 22.66], [5.63, 8.33, 22.94], [5.64, 1.0, 22.84], [4.32, 5.66, 22.88], [4.79, 3.32, 22.87], [-1.82, 7.85, 23.02], [7.15, 3.64, 22.97], [2.35, 3.4, 23.03], [-0.55, 5.81, 23.15], [7.99, 1.28, 23.12], [2.62, 0.26, 24.15], [4.57, 7.15, 24.74], [2.35, 7.4, 24.16], [-0.32, 2.53, 24.3], [-1.47, 4.5, 24.81], [4.83, 0.09, 24.95], [6.89, 6.4, 25.06], [4.44, 2.6, 25.15], [1.8, 2.25, 24.93], [7.38, 0.32, 25.56], [8.58, 0.22, 39.24], [5.56, 2.36, 38.73], [5.6, 6.96, 38.18], [2.82, 8.92, 37.99], [3.88, 1.23, 37.3], [8.75, 0.1, 36.9], [6.95, 1.37, 36.01], [6.46, 6.35, 35.58], [4.29, 7.88, 34.91], [4.72, 0.63, 34.64], [-2.92, 8.35, 33.98], [7.47, 1.01, 33.63], [5.69, 2.26, 32.69], [5.18, 7.26, 32.34], [2.99, 8.81, 31.66], [-2.04, 7.71, 31.41], [8.88, 0.01, 30.72], [6.22, 1.92, 30.31], [6.6, 6.27, 29.41], [3.82, 8.21, 28.98], [4.85, 0.51, 28.47], [6.46, 8.66, 28.18], [7.41, 0.8, 27.21], [4.52, 3.07, 26.79], [3.13, 6.39, 39.24], [0.11, 8.53, 38.73], [3.42, 3.87, 38.18], [0.64, 5.83, 37.99], [-1.57, 7.4, 37.3], [3.3, 6.27, 36.9], [1.5, 7.54, 36.01], [4.28, 3.26, 35.58], [2.11, 4.8, 34.91], [-0.73, 6.8, 34.64], [4.71, 5.27, 33.98], [2.02, 7.18, 33.63], [0.24, 8.43, 32.69], [3.0, 4.17, 32.34], [0.8, 5.72, 31.67], [5.62, 4.63, 31.4], [3.44, 6.18, 30.74], [0.72, 8.05, 30.34], [4.46, 3.16, 29.41], [1.66, 5.14, 29.03], [-0.56, 6.68, 28.32], [4.33, 5.53, 28.16], [2.19, 7.07, 27.55], [-0.87, 9.21, 27.15], [0.95, 3.31, 39.24], [7.74, 5.44, 38.73], [1.24, 0.79, 38.18], [8.28, 2.75, 37.99], [6.06, 4.31, 37.3], [1.11, 3.19, 36.9], [-0.68, 4.46, 36.01], [2.1, 0.18, 35.58], [-0.07, 1.71, 34.91], [6.9, 3.72, 34.64], [2.53, 2.18, 33.98], [-0.17, 4.09, 33.63], [7.87, 5.35, 32.69], [0.81, 1.09, 32.34], [8.44, 2.64, 31.66], [3.44, 1.56, 31.41], [1.23, 3.08, 30.76], [-1.44, 5.0, 30.3], [2.19, 0.08, 29.47], [-0.54, 2.07, 28.95], [7.05, 3.63, 28.33], [2.16, 2.49, 28.28], [0.06, 4.0, 27.53], [6.76, 6.26, 26.82]], "relaxed_positions_A": [[1.87, 5.61, 6.84], [5.87, 8.56, 6.94], [5.57, 0.93, 6.9], [4.21, 5.54, 7.03], [4.71, 3.2, 7.08], [-1.84, 7.83, 7.05], [6.94, 3.51, 7.34], [2.18, 3.46, 7.25], [-0.43, 5.98, 7.14], [7.86, 1.27, 7.25], [-0.83, 9.18, 8.56], [4.75, 7.07, 8.64], [2.24, 6.88, 8.73], [-0.58, 2.4, 8.87], [-1.57, 4.6, 8.87], [1.6, 9.25, 8.92], [7.16, 6.83, 8.97], [4.27, 2.35, 9.2], [1.77, 2.19, 9.18], [7.27, 0.12, 9.21], [-1.45, 7.96, 10.76], [7.11, 3.47, 10.79], [4.34, 5.98, 10.78], [-0.54, 5.66, 10.9], [1.82, 6.04, 10.96], [8.34, 1.43, 10.95], [2.22, 3.69, 11.03], [0.87, 8.36, 11.09], [0.89, 0.88, 11.11], [4.74, 3.62, 11.16], [4.17, 9.25, 12.64], [7.99, 4.76, 12.71], [-2.49, 7.17, 12.73], [4.06, 2.02, 12.85], [4.91, 6.94, 12.94], [1.64, 2.31, 12.94], [-0.78, 2.61, 13.03], [2.49, 6.72, 13.15], [1.82, 9.12, 13.16], [5.65, 4.64, 13.24], [8.37, 1.02, 14.71], [2.38, 3.73, 14.78], [-0.9, 5.52, 14.8], [1.04, 0.95, 14.87], [-1.82, 7.83, 14.94], [4.72, 3.21, 14.94], [0.55, 8.24, 15.01], [5.5, 7.94, 15.08], [5.99, 1.17, 15.1], [1.45, 5.92, 15.17], [5.76, 4.56, 16.64], [1.45, 2.45, 16.71], [8.77, 2.27, 16.73], [2.72, 7.07, 16.85], [4.91, 0.0, 16.94], [-1.64, 4.63, 16.94], [3.82, 2.18, 17.03], [-2.23, 6.98, 17.15], [5.09, 6.81, 17.17], [0.78, 4.7, 17.24], [5.09, 3.34, 18.72], [0.55, 8.09, 18.79], [1.04, 1.32, 18.8], [5.99, 1.01, 18.88], [8.37, 1.42, 18.95], [1.82, 6.05, 18.95], [5.5, 8.3, 19.01], [7.44, 3.73, 19.09], [4.17, 5.53, 19.1], [-1.82, 8.23, 19.18], [0.88, 4.62, 20.65], [4.7, 0.14, 20.76], [4.03, 2.52, 20.72], [7.33, 6.66, 20.92], [1.63, 2.28, 21.0], [4.92, 6.97, 20.96], [2.52, 7.26, 20.96], [9.0, 2.05, 21.14], [-1.44, 4.51, 21.15], [-0.94, 9.22, 21.22], [1.84, 5.73, 22.69], [5.64, 8.33, 22.96], [5.65, 1.01, 22.85], [4.34, 5.64, 22.89], [4.78, 3.3, 22.9], [-1.81, 7.86, 23.04], [7.15, 3.64, 23.0], [2.36, 3.41, 23.05], [-0.54, 5.83, 23.16], [8.01, 1.28, 23.17], [2.62, 0.3, 24.16], [4.58, 7.13, 24.76], [2.39, 7.44, 24.14], [-0.3, 2.55, 24.31], [-1.48, 4.51, 24.83], [4.84, 0.09, 24.96], [6.94, 6.47, 25.13], [4.48, 2.61, 25.19], [1.82, 2.29, 24.99], [7.44, 0.32, 25.65], [8.54, 0.17, 39.24], [5.52, 2.3, 38.74], [5.56, 6.9, 38.18], [2.78, 8.86, 37.99], [3.84, 1.17, 37.3], [8.71, 0.05, 36.91], [6.91, 1.32, 36.02], [6.42, 6.29, 35.58], [4.25, 7.83, 34.91], [4.68, 0.58, 34.64], [-2.96, 8.3, 33.98], [7.43, 0.95, 33.64], [5.65, 2.21, 32.69], [5.14, 7.2, 32.35], [2.93, 8.76, 31.66], [-2.08, 7.65, 31.4], [8.82, -0.05, 30.72], [6.16, 1.88, 30.31], [6.55, 6.22, 29.41], [3.77, 8.17, 28.94], [4.78, 0.46, 28.47], [6.42, 8.59, 28.2], [7.33, 0.83, 27.27], [4.49, 3.0, 26.86], [3.09, 6.34, 39.24], [0.07, 8.47, 38.74], [3.38, 3.81, 38.18], [0.6, 5.78, 37.99], [-1.61, 7.34, 37.3], [3.25, 6.22, 36.91], [1.46, 7.49, 36.02], [4.24, 3.21, 35.58], [2.07, 4.74, 34.91], [-0.77, 6.75, 34.64], [4.67, 5.21, 33.98], [1.97, 7.12, 33.64], [0.2, 8.38, 32.69], [2.95, 4.12, 32.35], [0.75, 5.67, 31.68], [5.58, 4.57, 31.39], [3.4, 6.12, 30.74], [0.68, 8.0, 30.35], [4.4, 3.11, 29.39], [1.62, 5.1, 29.02], [-0.62, 6.65, 28.37], [4.28, 5.49, 28.16], [2.12, 7.01, 27.52], [-0.92, 9.12, 27.16], [0.91, 3.25, 39.24], [7.7, 5.39, 38.74], [1.2, 0.73, 38.18], [8.23, 2.69, 37.99], [6.02, 4.26, 37.3], [1.07, 3.13, 36.91], [-0.72, 4.4, 36.02], [2.06, 0.12, 35.58], [-0.12, 1.66, 34.91], [6.86, 3.66, 34.64], [2.49, 2.13, 33.98], [-0.21, 4.04, 33.64], [7.83, 5.29, 32.69], [0.77, 1.03, 32.35], [8.39, 2.59, 31.64], [3.4, 1.5, 31.4], [1.21, 3.06, 30.78], [-1.5, 4.95, 30.3], [2.14, 0.03, 29.49], [-0.68, 2.0, 28.78], [6.98, 3.62, 28.32], [2.08, 2.42, 28.3], [0.03, 4.0, 27.53], [6.76, 6.22, 26.88]], "largest_force_eV_per_A": 0.107}, "run_times": ["structure search with the learned potential PET-MAD and D3 (172 atoms): 307 s on 16 vCPUs (Intel Xeon).", "r²SCAN+rVV10 potentials and edges of a bulk crystal in our DFT code (40 atoms): 14 s on 16 vCPUs (AMD EPYC).", "HSE06 band edges of a bulk crystal in our DFT code (40 atoms): 18 s on 60 vCPUs (AMD EPYC).", "r²SCAN+rVV10 relaxation of a slab in our DFT code, 5 runs (72 to 172 atoms): 81 to 953 s each on 16 vCPUs (AMD EPYC).", "r²SCAN+rVV10 single point of a slab in our DFT code, 5 runs (72 to 172 atoms): 59 to 559 s each on 16 vCPUs (AMD EPYC, Intel Xeon)."]}